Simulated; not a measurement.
{"material": "Pnma SrCO₃(001) on P6₃/mmc MoTe₂(0001)", "family": "junctions of semiconductors and insulators", "design": {"substrate": "MoTe2", "film": "SrCO3", "fit": 1}, "method": "One abrupt interface between two stoichiometric slabs in vacuum, at 0 K, with the film strained to the substrate. Indices are on the axes of each space group's standard setting. Each crystal was relaxed beforehand in r²SCAN+rVV10 in VASP. The learned potential PET-MAD ranked its faces and endings, and with D3 chose the arrangement, and but for magnetic metals and some other magnets set the film's thinning and inner displacements and each slab's far face, which DFT holds as they are. r²SCAN+rVV10 in our DFT code (PAW, 480 eV, dipole correction) relaxed up to 6 Å on each side of the interface, and the same atoms of each slab alone, for up to three pairs of endings. The values are those of the pair with the highest work of separation less the cost of its two cuts, which is the potential's less what the bare slabs gain in DFT. Band edges are those of the unstrained bulk crystals in HSE06, plus any spin–orbit shift from r²SCAN in VASP, lined up by the atoms' potentials in each slab's middle, and followed to the interface along any field there.", "check_against_measurements": {"summary": "The valence offsets were compared with published measurements on 103 pairs, whatever face was measured, and the conduction offsets on 40, many of them derived from measured gaps. They were 0.91 and 0.93 eV off (root mean square). Half of the valence offsets were within 0.38 eV, but 19 missed by over 1 eV, and the worst by 3.9 eV. Sorted afterwards, those with a face that is said to be made neutral by a partly filled plane, or with a warning of a field, did no better than predicting no change, and those with a gap of over 6 eV were about 1.2 eV off. The work and the dipole are unchecked. About a fifth of the library was added after this comparison: most of its magnets, ordered alloys and semimetals, every crystal of over 24 atoms, and those with Pr, Nd or a noble gas.", "properties": {"valence offset": {"bar": "missed, with a mean error in a change of 0.92 eV, against a bar of 0.35 and 1.76 for predicting no change", "least_change_taken_as_resolved": "0.95 eV"}, "conduction offset": {"bar": "missed, with a mean error in a change of 0.70 eV, against a bar of 0.35 and 1.42 for predicting no change", "least_change_taken_as_resolved": "0.95 eV"}}}, "warnings": ["Nothing tests how far the two crystals would react in time, or whether this interface could be grown. Other faces, endings or oxygen contents can give very different values."], "substrate": {"formula": "MoTe2", "space_group": "P6_3/mmc", "lattice_lengths_A": [3.546, 3.546, 14.239], "face": "(0001)", "cells_in_the_ending": 1, "outer_planes_before_relaxing": "Te, Mo at 1.8 Å", "on_the_relaxed_bare_face": "each element's outermost atom lies at a depth of 0.0 Å for Te and 1.8 Å for Mo", "hse06_gap_eV": 1.21, "r2scan_rvv10_gap_without_spin_orbit_coupling_eV": 0.9, "spin_orbit_coupling_included": true, "bare_ionisation_energy_eV": 5.13, "bare_electron_affinity_eV": 3.92}, "film": {"formula": "SrCO3", "space_group": "Pnma", "lattice_lengths_A": [5.914, 5.107, 8.407], "face": "(001)", "cells_in_the_ending": 1, "outer_planes_before_relaxing": "SrO, O₂ at 0.8 Å, C₂ at 1.4 Å, O₂ at 2.0 Å", "on_the_relaxed_bare_face": "each element's outermost atom lies at a depth of 0.0 Å for O, 0.4 Å for Sr and 1.2 Å for C", "note": "The lattice lengths are the unstrained crystal's, and the bare levels the strained film's.", "hse06_gap_eV": 6.4, "r2scan_rvv10_gap_without_spin_orbit_coupling_eV": 5.05, "spin_orbit_coupling_included": true, "bare_ionisation_energy_eV": 6.2, "bare_electron_affinity_eV": -0.2}, "fit": "2 cells of SrCO₃(001) on 6 of MoTe₂(0001), with [100] along [1-100], in 65.3 Å² and 172 atoms; the film is strained by +4.1% and +3.8% in the plane and −4.0% along its normal", "values": {"valence_offset_eV": -1.46, "conduction_offset_eV": 3.73, "work_of_separation_J_per_m2": 0.3, "shortest_distance_across_A": 3.21, "interface_dipole_eV": -0.39, "alignment": "straddling (type I), with the lower conduction edge in MoTe₂ and the higher valence edge in MoTe₂"}, "standard_errors": {}, "definitions": {"valence_offset_eV": "The film's valence edge less the substrate's.", "conduction_offset_eV": "The film's conduction edge less the substrate's.", "work_of_separation_J_per_m2": "The energy to part the interface into two relaxed slabs, with the film still strained.", "shortest_distance_across_A": "The shortest distance between an atom of the substrate and one of the film.", "interface_dipole_eV": "How far joining raises the film's levels against the substrate's, from where a common vacuum level puts them."}, "search": ["the learned potential PET-MAD, with D3's dispersion, relaxed 32 placings, and has a work of separation of 0.34 J/m² for this one", "MoTe₂ ends, before relaxing and in one cell of its face, in Te, Mo at 1.8 Å", "SrCO₃ ends, before relaxing and in one cell of its face, in SrO, O₂ at 0.8 Å, C₂ at 1.4 Å, O₂ at 2.0 Å"], "other_endings": [], "bonding": "shortest distance across 3.21 Å (O–Te, the film's atom first); contacts within 1.17 times their covalent radii and 0.7 Å of both atoms' shortest: Sr–Te 6.1 per nm² at 3.38–3.82 Å", "structure": {"cell_A": [[0.0, 6.142, 0.0], [-10.637, 0.0, 0.0], [0.0, 0.0, 60.48]], "symbols": "Te Mo Te Te Mo Te Te Mo Te Te Mo Te Te Mo Te Te Mo Te Te Mo Te Te Mo Te Te Mo Te Te Mo Te Te Mo Te Te Mo Te Te Mo Te Te Mo Te Te Mo Te Te Mo Te Te Mo Te Te Mo Te Te Mo Te Te Mo Te Te Mo Te Te Mo Te Te Mo Te Te Mo Te Sr O O O C C O O O Sr Sr O O O C C O O O Sr Sr O O O C C O O O Sr Sr O O O C C O O O Sr Sr O O O C C O O O Sr Sr O O O C C O O O Sr Sr O O O C C O O O Sr Sr O O O C C O O O Sr Sr O O O C C O O O Sr Sr O O O C C O O O Sr", "substrate_atoms": 72, "positions_from_the_learned_potential_A": [[-5.32, 1.02, 6.95], [-7.1, 2.05, 8.74], [-5.32, 1.02, 10.54], [-7.09, 2.05, 14.02], [-5.32, 1.02, 15.81], [-7.09, 2.05, 17.61], [-5.32, 1.02, 21.14], [-7.09, 2.05, 22.93], [-5.32, 1.02, 24.73], [-7.08, 2.06, 28.22], [-5.31, 1.03, 30.01], [-7.1, 2.06, 31.8], [-7.1, 4.09, 6.95], [-8.87, 5.12, 8.74], [-7.1, 4.09, 10.54], [-8.86, 5.12, 14.02], [-7.09, 4.09, 15.81], [-8.86, 5.12, 17.61], [-7.09, 4.09, 21.14], [-8.86, 5.12, 22.93], [-7.09, 4.09, 24.73], [-8.85, 5.12, 28.2], [-7.09, 4.11, 30.01], [-8.87, 5.11, 31.8], [-1.78, 1.02, 6.95], [-3.55, 2.05, 8.74], [-1.78, 1.02, 10.54], [-3.55, 2.05, 14.02], [-1.77, 1.02, 15.81], [-3.55, 2.05, 17.61], [-1.77, 1.02, 21.14], [-3.55, 2.05, 22.93], [-1.77, 1.02, 24.73], [-3.54, 2.06, 28.22], [-1.78, 1.01, 30.0], [-3.53, 2.06, 31.8], [-3.55, 4.09, 6.95], [-5.33, 5.12, 8.74], [-3.55, 4.09, 10.54], [-5.32, 5.12, 14.02], [-3.55, 4.09, 15.81], [-5.32, 5.12, 17.61], [-3.55, 4.09, 21.14], [-5.32, 5.12, 22.93], [-3.55, 4.09, 24.73], [-5.31, 5.13, 28.22], [-3.54, 4.11, 30.02], [-5.32, 5.12, 31.81], [-8.87, 1.02, 6.95], [-0.01, 2.05, 8.74], [-8.87, 1.02, 10.54], [0.0, 2.05, 14.02], [-8.86, 1.02, 15.81], [0.0, 2.05, 17.61], [-8.86, 1.02, 21.14], [0.0, 2.05, 22.93], [-8.86, 1.02, 24.73], [-10.63, 2.04, 28.21], [-8.85, 1.01, 30.0], [-10.63, 2.06, 31.74], [-0.0, 4.09, 6.95], [-1.78, 5.12, 8.74], [-0.01, 4.09, 10.54], [-1.77, 5.12, 14.02], [0.0, 4.09, 15.81], [-1.77, 5.12, 17.61], [0.0, 4.09, 21.14], [-1.77, 5.12, 22.93], [0.0, 4.09, 24.73], [-1.78, 5.12, 28.2], [-10.64, 4.12, 29.99], [-1.76, 5.12, 31.81], [-0.06, 4.27, 53.12], [-2.72, 3.36, 53.53], [-3.85, 6.08, 52.56], [-1.59, 6.07, 52.55], [-2.72, 3.11, 52.29], [-2.72, 6.12, 51.93], [-3.83, 3.03, 51.61], [-1.6, 3.02, 51.62], [-2.72, 0.1, 50.64], [-0.06, 1.09, 50.76], [-2.72, 4.01, 49.36], [-0.06, 5.02, 49.47], [-9.59, 2.04, 48.6], [-1.16, 2.05, 48.61], [-0.06, 5.11, 48.19], [-0.06, 2.04, 47.94], [-9.59, 5.11, 47.53], [-1.17, 5.11, 47.52], [-0.07, 1.97, 46.66], [-2.72, 0.94, 46.76], [-0.06, 4.17, 45.33], [-2.72, 3.14, 45.45], [-3.82, 6.13, 44.57], [-1.61, 6.12, 44.57], [-2.72, 3.07, 44.16], [-2.72, 6.13, 43.9], [-3.82, 3.07, 43.49], [-1.62, 3.05, 43.49], [-2.72, 0.07, 42.62], [-0.06, 1.1, 42.73], [-2.72, 4.01, 41.3], [-0.06, 5.03, 41.41], [-9.59, 2.04, 40.53], [-1.16, 2.05, 40.54], [-0.06, 5.11, 40.13], [-0.06, 2.04, 39.87], [-9.59, 5.11, 39.46], [-1.17, 5.11, 39.46], [-0.06, 1.95, 38.59], [-2.72, 0.94, 38.69], [-0.06, 4.15, 37.29], [-2.71, 3.15, 37.38], [-3.84, 6.1, 36.48], [-1.62, 6.08, 36.46], [-2.72, 3.06, 36.09], [-2.74, 0.04, 35.8], [-3.85, 3.03, 35.48], [-1.6, 3.02, 35.46], [-2.75, 0.29, 34.56], [-0.05, 1.2, 34.97], [-5.38, 4.27, 53.12], [-8.04, 3.36, 53.53], [-9.17, 6.08, 52.56], [-6.91, 6.07, 52.55], [-8.04, 3.11, 52.29], [-8.04, 6.12, 51.93], [-9.15, 3.03, 51.61], [-6.92, 3.02, 51.62], [-8.04, 0.1, 50.64], [-5.38, 1.09, 50.76], [-8.04, 4.01, 49.36], [-5.38, 5.02, 49.47], [-4.27, 2.04, 48.6], [-6.48, 2.05, 48.61], [-5.38, 5.11, 48.19], [-5.38, 2.04, 47.94], [-4.27, 5.11, 47.53], [-6.49, 5.11, 47.52], [-5.38, 1.97, 46.66], [-8.04, 0.94, 46.76], [-5.38, 4.17, 45.33], [-8.04, 3.14, 45.45], [-9.14, 6.13, 44.57], [-6.93, 6.12, 44.57], [-8.04, 3.07, 44.16], [-8.04, 6.13, 43.9], [-9.14, 3.07, 43.49], [-6.93, 3.05, 43.49], [-8.04, 0.07, 42.62], [-5.38, 1.1, 42.73], [-8.04, 4.01, 41.3], [-5.38, 5.03, 41.41], [-4.27, 2.04, 40.53], [-6.48, 2.05, 40.54], [-5.38, 5.11, 40.13], [-5.38, 2.04, 39.87], [-4.27, 5.11, 39.46], [-6.49, 5.11, 39.46], [-5.38, 1.95, 38.59], [-8.03, 0.94, 38.69], [-5.38, 4.16, 37.28], [-8.05, 3.15, 37.39], [-9.14, 6.09, 36.48], [-6.91, 6.09, 36.47], [-8.03, 3.06, 36.1], [-8.02, 0.04, 35.81], [-9.16, 3.04, 35.46], [-6.9, 3.02, 35.49], [-8.03, 0.3, 34.57], [-5.37, 1.19, 34.89]], "relaxed_positions_A": [[-5.32, 1.02, 6.95], [-7.1, 2.05, 8.74], [-5.32, 1.02, 10.54], [-7.09, 2.05, 14.02], [-5.32, 1.02, 15.81], [-7.09, 2.05, 17.61], [-5.32, 1.02, 21.14], [-7.09, 2.05, 22.93], [-5.32, 1.02, 24.73], [-7.08, 2.05, 28.2], [-5.31, 1.03, 30.0], [-7.1, 2.05, 31.79], [-7.1, 4.09, 6.95], [-8.87, 5.12, 8.74], [-7.1, 4.09, 10.54], [-8.86, 5.12, 14.02], [-7.09, 4.09, 15.81], [-8.86, 5.12, 17.61], [-7.09, 4.09, 21.14], [-8.86, 5.12, 22.93], [-7.09, 4.09, 24.73], [-8.85, 5.11, 28.18], [-7.1, 4.09, 30.0], [-8.88, 5.1, 31.8], [-1.78, 1.02, 6.95], [-3.55, 2.05, 8.74], [-1.78, 1.02, 10.54], [-3.55, 2.05, 14.02], [-1.77, 1.02, 15.81], [-3.55, 2.05, 17.61], [-1.77, 1.02, 21.14], [-3.55, 2.05, 22.93], [-1.77, 1.02, 24.73], [-3.55, 2.05, 28.2], [-1.79, 1.0, 29.99], [-3.53, 2.05, 31.79], [-3.55, 4.09, 6.95], [-5.33, 5.12, 8.74], [-3.55, 4.09, 10.54], [-5.32, 5.12, 14.02], [-3.55, 4.09, 15.81], [-5.32, 5.12, 17.61], [-3.55, 4.09, 21.14], [-5.32, 5.12, 22.93], [-3.55, 4.09, 24.73], [-5.31, 5.12, 28.22], [-3.53, 4.09, 30.0], [-5.32, 5.11, 31.8], [-8.87, 1.02, 6.95], [-0.01, 2.05, 8.74], [-8.87, 1.02, 10.54], [0.0, 2.05, 14.02], [-8.86, 1.02, 15.81], [0.0, 2.05, 17.61], [-8.86, 1.02, 21.14], [0.0, 2.05, 22.93], [-8.86, 1.02, 24.73], [-10.63, 2.03, 28.21], [-8.84, 1.0, 29.99], [-10.63, 2.05, 31.72], [-0.0, 4.09, 6.95], [-1.78, 5.12, 8.74], [-0.01, 4.09, 10.54], [-1.77, 5.12, 14.02], [0.0, 4.09, 15.81], [-1.77, 5.12, 17.61], [0.0, 4.09, 21.14], [-1.77, 5.12, 22.93], [0.0, 4.09, 24.73], [-1.78, 5.11, 28.18], [-10.63, 4.11, 29.97], [-1.75, 5.11, 31.8], [-0.06, 4.28, 53.14], [-2.72, 3.36, 53.54], [-3.85, 6.09, 52.57], [-1.59, 6.08, 52.57], [-2.72, 3.11, 52.31], [-2.72, 6.13, 51.95], [-3.83, 3.03, 51.63], [-1.61, 3.02, 51.64], [-2.72, 0.1, 50.66], [-0.06, 1.09, 50.78], [-2.72, 4.01, 49.38], [-0.06, 5.02, 49.49], [-9.59, 2.04, 48.62], [-1.16, 2.05, 48.62], [-0.06, 5.12, 48.21], [-0.06, 2.04, 47.95], [-9.59, 5.11, 47.54], [-1.17, 5.12, 47.54], [-0.07, 1.97, 46.68], [-2.72, 0.94, 46.78], [-0.06, 4.17, 45.35], [-2.72, 3.14, 45.46], [-3.82, 6.14, 44.59], [-1.61, 6.13, 44.58], [-2.72, 3.07, 44.18], [-2.72, 6.14, 43.92], [-3.82, 3.07, 43.51], [-1.62, 3.05, 43.51], [-2.72, 0.07, 42.64], [-0.06, 1.1, 42.74], [-2.72, 4.01, 41.32], [-0.06, 5.04, 41.42], [-9.59, 2.04, 40.55], [-1.16, 2.05, 40.55], [-0.06, 5.12, 40.14], [-0.06, 2.04, 39.88], [-9.59, 5.11, 39.48], [-1.17, 5.12, 39.47], [-0.06, 1.95, 38.61], [-2.73, 0.94, 38.7], [-0.06, 4.16, 37.31], [-2.72, 3.16, 37.41], [-3.85, 6.1, 36.49], [-1.62, 6.09, 36.5], [-2.72, 3.07, 36.12], [-2.74, 0.04, 35.83], [-3.85, 3.03, 35.5], [-1.59, 3.03, 35.49], [-2.73, 0.29, 34.58], [-0.06, 1.19, 34.99], [-5.38, 4.28, 53.14], [-8.04, 3.36, 53.54], [-9.17, 6.09, 52.57], [-6.91, 6.08, 52.57], [-8.04, 3.11, 52.31], [-8.04, 6.13, 51.95], [-9.15, 3.03, 51.63], [-6.92, 3.02, 51.64], [-8.04, 0.1, 50.66], [-5.38, 1.09, 50.78], [-8.04, 4.01, 49.38], [-5.38, 5.02, 49.49], [-4.27, 2.04, 48.62], [-6.48, 2.05, 48.62], [-5.38, 5.12, 48.21], [-5.38, 2.04, 47.95], [-4.27, 5.11, 47.54], [-6.49, 5.12, 47.54], [-5.38, 1.97, 46.68], [-8.04, 0.94, 46.78], [-5.38, 4.17, 45.35], [-8.04, 3.14, 45.46], [-9.14, 6.14, 44.59], [-6.93, 6.13, 44.58], [-8.04, 3.07, 44.18], [-8.04, 6.14, 43.92], [-9.14, 3.07, 43.51], [-6.93, 3.05, 43.51], [-8.04, 0.07, 42.64], [-5.38, 1.1, 42.74], [-8.04, 4.01, 41.32], [-5.38, 5.04, 41.42], [-4.27, 2.04, 40.55], [-6.48, 2.05, 40.55], [-5.38, 5.12, 40.14], [-5.38, 2.04, 39.88], [-4.27, 5.11, 39.48], [-6.49, 5.12, 39.47], [-5.38, 1.95, 38.61], [-8.03, 0.94, 38.7], [-5.38, 4.16, 37.3], [-8.04, 3.16, 37.41], [-9.14, 6.09, 36.5], [-6.9, 6.1, 36.49], [-8.04, 3.07, 36.12], [-8.02, 0.04, 35.83], [-9.16, 3.03, 35.49], [-6.9, 3.03, 35.5], [-8.03, 0.3, 34.59], [-5.38, 1.2, 34.9]], "largest_force_eV_per_A": 0.029}, "notes_on_the_results": {"warnings": ["In the slab of SrCO₃, the elements' potentials have shifted from the bulk's by amounts that differ by 0.29 eV, and their mean places its edges."]}, "run_times": ["structure search with the learned potential PET-MAD and D3 (172 atoms): 381 s on 16 vCPUs (Intel Xeon).", "r²SCAN+rVV10 potentials and edges of a bulk crystal in our DFT code, 2 runs (6 to 20 atoms): 4 to 7 s each on 16 vCPUs (AMD EPYC).", "HSE06 band edges of a bulk crystal in our DFT code, 2 runs (6 to 20 atoms): 9 to 31 s each on 16 vCPUs (AMD EPYC, Intel Xeon).", "r²SCAN+rVV10 relaxation of a slab in our DFT code, 3 runs (72 to 172 atoms): 109 to 615 s each on 16 vCPUs (AMD EPYC).", "r²SCAN+rVV10 single point of a slab in our DFT code, 3 runs (72 to 172 atoms): 25 to 240 s each on 16 vCPUs (AMD EPYC)."]}